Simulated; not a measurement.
{"series": "Diffusion of Re along the Σ5 (310)[001] symmetric tilt boundary of metals", "what_changes": "the host", "about": "These values are gathered from the members' own records, and the series may have further members that aren't given here. A pair of members is compared in the methods that have both. The methods disagree on it if two put it in opposite orders, each by more than any stated margin, and it's otherwise too close to tell if one is within that margin. Signs are counted likewise. A percentage is null where the mean size is within the margin. Agreement between methods doesn't show that they're right.", "quantities": [{"quantity": "activation energy in the easiest direction, in eV", "methods_and_checks": ["r²SCAN forms and saddles in the DFT code, from a learned potential's search, with the other methods as single points on those structures, scaled to their own lattices. They're at 0 K, with one defect in a small periodic cell. Each activation energy counts from the lowest state in its own cell, so a boundary that binds the mover can have a higher one than the crystal and still carry more. H, B, C, N and O were made to travel only as interstitials. This sort missed its lab check, of activation energies in metals. Differences between guests in one metal were off by 0.41 eV, or 148% of their measured size. Differences between metals' self-diffusion were off by 0.50 eV, or 54% of their measured size. Most guests' measurements are of the triple product, which includes segregation, and were compared with the route's top over the guest in the perfect crystal. The median of three of our higher-energy boundaries stood for a polycrystal. Each was taken in its easiest direction, though a real polycrystal needs the harder ones too."], "members": [{"member": "Cu (fcc)", "r²SCAN": 1.43, "PBEsol": 1.45, "RPBE": 1.11}, {"member": "Mo (bcc)", "r²SCAN": 2.75, "PBEsol": 2.6, "RPBE": 2.48}, {"member": "Rh (fcc)", "r²SCAN": 1.58, "PBEsol": 1.68, "RPBE": 1.43}, {"member": "W (bcc)", "r²SCAN": 3.79, "PBEsol": 3.5, "RPBE": 3.41}, {"member": "Ir (fcc)", "r²SCAN": 2.69, "PBEsol": 2.75, "RPBE": 2.45}], "agreement": {"margin": 0.05, "all methods": {"on_each_member's_sign": {"agree": 5, "disagree": 0}, "on_each_pair's_order": {"agree": 9, "disagree": 1}}, "PBEsol against r²SCAN": {"on_each_member's_sign": {"agree": 5, "disagree": 0}, "on_each_pair's_order": {"agree": 9, "disagree": 1}, "mean_difference": -0.052, "mean_absolute_difference_as_percent_of_the_mean_size": 5.1, "mean_absolute_difference_in_changes_between_members_as_percent_of_their_mean_size": 16.8}, "RPBE against r²SCAN": {"on_each_member's_sign": {"agree": 5, "disagree": 0}, "on_each_pair's_order": {"agree": 9, "disagree": 0, "too_close_to_tell": 1}, "mean_difference": -0.272, "mean_absolute_difference_as_percent_of_the_mean_size": 11.1, "mean_absolute_difference_in_changes_between_members_as_percent_of_their_mean_size": 9.2}}}, {"quantity": "segregation energy of the lowest state, in eV (negative where it's bound)", "methods_and_checks": ["r²SCAN forms and saddles in the DFT code, from a learned potential's search, with the other methods as single points on those structures, scaled to their own lattices. They're at 0 K, with one defect in a small periodic cell. Each activation energy counts from the lowest state in its own cell, so a boundary that binds the mover can have a higher one than the crystal and still carry more. H, B, C, N and O were made to travel only as interstitials. This sort missed its lab check, of activation energies in metals. Differences between guests in one metal were off by 0.41 eV, or 148% of their measured size. Differences between metals' self-diffusion were off by 0.50 eV, or 54% of their measured size. Most guests' measurements are of the triple product, which includes segregation, and were compared with the route's top over the guest in the perfect crystal. The median of three of our higher-energy boundaries stood for a polycrystal. Each was taken in its easiest direction, though a real polycrystal needs the harder ones too."], "members": [{"member": "Cu (fcc)", "r²SCAN": -0.39, "PBEsol": -0.4, "RPBE": -0.15}, {"member": "Mo (bcc)", "r²SCAN": -0.16, "PBEsol": -0.16, "RPBE": -0.17}, {"member": "Rh (fcc)", "note": "For Re in place of Rh, with one Rh vacancy, in the perfect crystal: the final single point at its highest point in any direction is magnetic, which lowers it by 0.09 eV in r²SCAN, and it wasn't relaxed in that state.", "r²SCAN": -0.2, "PBEsol": -0.19, "RPBE": -0.18}, {"member": "W (bcc)", "r²SCAN": -0.4, "PBEsol": -0.39, "RPBE": -0.39}, {"member": "Ir (fcc)", "note": "For Re in place of Ir, with one Ir vacancy, in the perfect crystal: the final single point at its highest point in any direction is magnetic, which lowers it by 0.19 eV in r²SCAN and 0.07 eV in RPBE, and it wasn't relaxed in that state.", "r²SCAN": -0.26, "PBEsol": -0.25, "RPBE": -0.24}], "agreement": {"margin": 0.05, "all methods": {"on_each_member's_sign": {"agree": 5, "disagree": 0}, "on_each_pair's_order": {"agree": 5, "disagree": 1, "too_close_to_tell": 4}}, "PBEsol against r²SCAN": {"on_each_member's_sign": {"agree": 5, "disagree": 0}, "on_each_pair's_order": {"agree": 8, "disagree": 0, "too_close_to_tell": 2}, "mean_difference": 0.004, "mean_absolute_difference_as_percent_of_the_mean_size": 2.8, "mean_absolute_difference_in_changes_between_members_as_percent_of_their_mean_size": 7.5}, "RPBE against r²SCAN": {"on_each_member's_sign": {"agree": 5, "disagree": 0}, "on_each_pair's_order": {"agree": 5, "disagree": 1, "too_close_to_tell": 4}, "mean_difference": 0.056, "mean_absolute_difference_as_percent_of_the_mean_size": 21.3, "mean_absolute_difference_in_changes_between_members_as_percent_of_their_mean_size": 76.1}}}, {"quantity": "activation energy in the easiest direction less the perfect crystal's, in eV", "methods_and_checks": ["r²SCAN forms and saddles in the DFT code, from a learned potential's search, with the other methods as single points on those structures, scaled to their own lattices. They're at 0 K, with one defect in a small periodic cell. Each activation energy counts from the lowest state in its own cell, so a boundary that binds the mover can have a higher one than the crystal and still carry more. H, B, C, N and O were made to travel only as interstitials. This sort missed its lab check, of activation energies in metals. Differences between guests in one metal were off by 0.41 eV, or 148% of their measured size. Differences between metals' self-diffusion were off by 0.50 eV, or 54% of their measured size. Most guests' measurements are of the triple product, which includes segregation, and were compared with the route's top over the guest in the perfect crystal. The median of three of our higher-energy boundaries stood for a polycrystal. Each was taken in its easiest direction, though a real polycrystal needs the harder ones too."], "members": [{"member": "Cu (fcc)", "r²SCAN": -1.08, "PBEsol": -1.18, "RPBE": -1.22}, {"member": "Mo (bcc)", "r²SCAN": -1.83, "PBEsol": -1.72, "RPBE": -1.57}, {"member": "Rh (fcc)", "note": "For Re in place of Rh, with one Rh vacancy, in the perfect crystal: the final single point at its highest point in any direction is magnetic, which lowers it by 0.09 eV in r²SCAN, and it wasn't relaxed in that state.", "r²SCAN": -2.85, "PBEsol": -3.15, "RPBE": -2.77}, {"member": "W (bcc)", "r²SCAN": -1.52, "PBEsol": -1.44, "RPBE": -1.26}, {"member": "Ir (fcc)", "note": "For Re in place of Ir, with one Ir vacancy, in the perfect crystal: the final single point at its highest point in any direction is magnetic, which lowers it by 0.19 eV in r²SCAN and 0.07 eV in RPBE, and it wasn't relaxed in that state.", "r²SCAN": -2.3, "PBEsol": -2.71, "RPBE": -2.33}], "agreement": {"margin": 0.05, "all methods": {"on_each_member's_sign": {"agree": 5, "disagree": 0}, "on_each_pair's_order": {"agree": 9, "disagree": 0, "too_close_to_tell": 1}}, "PBEsol against r²SCAN": {"on_each_member's_sign": {"agree": 5, "disagree": 0}, "on_each_pair's_order": {"agree": 10, "disagree": 0}, "mean_difference": -0.124, "mean_absolute_difference_as_percent_of_the_mean_size": 10.4, "mean_absolute_difference_in_changes_between_members_as_percent_of_their_mean_size": 32.9}, "RPBE against r²SCAN": {"on_each_member's_sign": {"agree": 5, "disagree": 0}, "on_each_pair's_order": {"agree": 9, "disagree": 0, "too_close_to_tell": 1}, "mean_difference": 0.086, "mean_absolute_difference_as_percent_of_the_mean_size": 8.0, "mean_absolute_difference_in_changes_between_members_as_percent_of_their_mean_size": 25.2}}}, {"quantity": "activation energy of that mover's dilute flux in the easiest direction less the perfect crystal's, in eV (with the segregation energy counted)", "methods_and_checks": ["r²SCAN forms and saddles in the DFT code, from a learned potential's search, with the other methods as single points on those structures, scaled to their own lattices. They're at 0 K, with one defect in a small periodic cell. Each activation energy counts from the lowest state in its own cell, so a boundary that binds the mover can have a higher one than the crystal and still carry more. H, B, C, N and O were made to travel only as interstitials. This sort missed its lab check, of activation energies in metals. Differences between guests in one metal were off by 0.41 eV, or 148% of their measured size. Differences between metals' self-diffusion were off by 0.50 eV, or 54% of their measured size. Most guests' measurements are of the triple product, which includes segregation, and were compared with the route's top over the guest in the perfect crystal. The median of three of our higher-energy boundaries stood for a polycrystal. Each was taken in its easiest direction, though a real polycrystal needs the harder ones too."], "members": [{"member": "Cu (fcc)", "r²SCAN": -1.47, "PBEsol": -1.59, "RPBE": -1.37}, {"member": "Mo (bcc)", "r²SCAN": -1.99, "PBEsol": -1.88, "RPBE": -1.73}, {"member": "Rh (fcc)", "note": "For Re in place of Rh, with one Rh vacancy, in the perfect crystal: the final single point at its highest point in any direction is magnetic, which lowers it by 0.09 eV in r²SCAN, and it wasn't relaxed in that state.", "r²SCAN": -3.05, "PBEsol": -3.34, "RPBE": -2.94}, {"member": "W (bcc)", "r²SCAN": -1.92, "PBEsol": -1.83, "RPBE": -1.65}, {"member": "Ir (fcc)", "note": "For Re in place of Ir, with one Ir vacancy, in the perfect crystal: the final single point at its highest point in any direction is magnetic, which lowers it by 0.19 eV in r²SCAN and 0.07 eV in RPBE, and it wasn't relaxed in that state.", "r²SCAN": -2.56, "PBEsol": -2.96, "RPBE": -2.56}], "agreement": {"margin": 0.05, "all methods": {"on_each_member's_sign": {"agree": 5, "disagree": 0}, "on_each_pair's_order": {"agree": 9, "disagree": 0, "too_close_to_tell": 1}}, "PBEsol against r²SCAN": {"on_each_member's_sign": {"agree": 5, "disagree": 0}, "on_each_pair's_order": {"agree": 9, "disagree": 0, "too_close_to_tell": 1}, "mean_difference": -0.122, "mean_absolute_difference_as_percent_of_the_mean_size": 9.2, "mean_absolute_difference_in_changes_between_members_as_percent_of_their_mean_size": 36.8}, "RPBE against r²SCAN": {"on_each_member's_sign": {"agree": 5, "disagree": 0}, "on_each_pair's_order": {"agree": 10, "disagree": 0}, "mean_difference": 0.148, "mean_absolute_difference_as_percent_of_the_mean_size": 6.7, "mean_absolute_difference_in_changes_between_members_as_percent_of_their_mean_size": 18.4}}}]}